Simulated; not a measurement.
{"film": "amorphous In–Hf oxide (In:Hf = 5:1)", "defect": "an oxygen vacancy", "series": "Oxygen vacancies in amorphous In–Hf oxide (In:Hf = 5:1), from site to site", "method": "Plane-wave PAW DFT in our DFT code, at the one k-point (¼, ¼, ¼) and at the film's own fixed lattice. r²SCAN found the structures, with the middle of a smooth cutoff at 330 eV in the searches and then at 540 eV. HSE06, DD-PBE0 and HISS are single points at those structures, at 510 eV. DD-PBE0 has 1/ε∞ = 0.243 of exact exchange, by the film's calculated ε∞, and HISS is a double range-separated hybrid. An even number of electrons was relaxed without spin, and then tested for a lower magnetic state in r²SCAN, but in the hybrids only at saddles with a narrow gap. \"HSE06, relaxed\" is no single point, but has each structure converged again in HSE06. At each charge DFT relaxed starting structures about the site, and for a full shell that stayed there a learned potential proposed more. The lowest form at the site was taken, which needn't be the lowest in the cell. Where hops were searched, it then settled, step by step, into any lower minimum that it reaches with its electrons kept, either over less than 0.2 eV or, if that minimum is no hop away, by a way no higher than its lowest hop. Values are for the settled form unless they say otherwise. A vacancy lies at that O site of the perfect film which is left over when all O are matched to those by the least movement, so it can move while trapped electrons stay on some of the same metals. An ionised one often settles at another site, and its main level then includes that move. Annealing, which wasn't done, would let an ionised one find lower sites and the glass close up further about it, and so raise its levels. Where no other start held two electrons, some moved metals or an O by 1 to 3 Å to make room for them, and how fast such a form arises is unknown. A hop moves an O or H by over 1.5 Å to another site, or changes what an H is bonded to. It keeps any trapped electrons at every minimum and saddle on its way, and in r²SCAN has a barrier back of at least 0.15 eV. Its barrier is r²SCAN's highest saddle over the start, with no zero-point energy or correction for images. Where it has several, those within 0.1 eV of that one were tested too, and some lower ones, as where its prefactor is large. Its rate adds the waiting time over any of them that lengthens the wait by a quarter or more in some method. An untested one may still be the slowest. A rate is along that one way, and counts no time in any minimum but the start. A hop's end may fall further. A single hop may be undone, so these aren't the activation energies of diffusion. Climbing-image nudged elastic bands (NEBs) ran towards the likeliest neighbouring minima. A saddle was sought at each hump, and any that converged was relaxed down both sides, until saddles, or NEBs with no hump, joined the two ends, or a few rounds had run. The lowest hops found are given, with each sort of end in turn. Rates are from harmonic transition-state theory with quantum modes and no thermal expansion, times Skodje and Truhlar's tunnelling factor for a parabolic barrier. A prefactor is one saddle's rate divided by exp(−barrier/kT), so it includes the zero-point energy, which the barrier leaves out. Every method's rate has r²SCAN's prefactor, in which any other mode within 15 cm⁻¹ of zero counts as 15. The modes are the whole cell's, at the lower cutoff. Structures and charges are r²SCAN's. A metal counts as bonded to O and to H within 2.65 and 2.45 Å for In and 2.75 and 2.45 Å for Hf. A bond to O is broken or made if it passes that by 0.15 Å on both sides. Coordinates are in Å from the O, the vacant site, the H or the middle of two H.", "film's_making": "The film is modelled by 6 cubic and periodic cells of 155 atoms, with no surface and no hydrogen of their own. They're fully oxidised (In at +3, Hf at +4), so no cation dopes them, and they have no carriers. A learned potential cooled each from a melt, at 30 K/ps from 1,900 to 700 K, at no pressure. Its cations began mixed at random, and cells so small can't show whether they would separate. 5 more of this film's cells were dropped for beginning to crystallise. r²SCAN relaxed the cells to zero pressure, though a cube keeps a shear stress, mostly of 1 to 2 GPa, and aged them: it put a vacancy (neutral, and +2) or a proton at each O, or a hydride beside each metal atom, relaxed, undid that and relaxed again, and kept forms that were over 0.04 eV lower with no O–O or metal–metal bond. A wider search can still find lower ones. A sputtered or ALD film isn't made so, and its structure may differ.", "known_errors": "A random sample of defects was repeated, across some tens of amorphous oxides of In or Sn with various other cations. At the same structures, 55 r²SCAN barriers differed in VASP by 0.04 eV (root mean square; 5% of their mean). Against the RPA at the same structures, 227 barriers differed by 14% of their mean in r²SCAN, 8% in HSE06, 7% in DD-PBE0 and 18% in HISS (root mean squares). On average r²SCAN's were 7% lower, and HISS's 7% higher. The following tests are of the same methods in amorphous In–Ga–Zn oxides, and not in this film. At 34 sites r²SCAN's search was repeated with twice the effort and another seed. Of their 50 lowest barriers, 37 stayed within 0.05 eV. The rest moved by a median of 24%, and three several-fold, mostly as the defect began in another form. At the full cutoff and with opposite finite differences, 12 hops' r²SCAN prefactors moved by 0.08 of a decade (root mean square; 20%), but the harmonic approximation itself wasn't tested. Converged again in cells eight times as large, in r²SCAN at the lower cutoff, 61 barriers moved by 0.10 eV (root mean square; 12% of their mean), and most where the defect rearranges the film widely. Nine more had saddles whose filled level lay over r²SCAN's conduction edge or within 0.3 eV of it, and at least four of those ionised. Even with their electrons kept at the defect, the nine fell by 25% on average (17% in HSE06 at those structures), and two by over 75%. ", "lab_check": "Nothing that this method gives for defects in this film has been checked against measurements. Against six measured amorphous oxides with Sn or Mg, HSE06's gaps were on average 31% too narrow, and HISS's and DD-PBE0's 12 and 15% off (root mean squares). What follows is of the same method in oxides of In, Ga and Zn alone. We found no measured barrier or rate that is known to be this defect's, so these values are unchecked. Models of films' anneals and transistors' drift that were built on like calculations have missed their tests against measurements.", "cell": {"atoms": "In50 Hf10 O95", "side_Å": 12.53, "film's_density_g/cm³": 7.47}, "site": "cell 6, site 150 (In4), an O that was chosen at random, apart from its cell's others", "charges": [{"charge": "+2", "start": {"vacant_O_site_in_the_perfect_film,_which_isn't_the_chosen_one": {"its_metals_(and_how_many_O_each_has)": "In at 2.09 Å (6 O), In at 2.18 Å (5 O), Hf at 2.19 Å (7 O), Hf at 2.29 Å (7 O)", "Bader_charge_e": -1.32, "electron's_potential_energy_over_the_mean_at_O_eV": 0.27}}, "search": "24 relaxations at neighbouring places, 43 NEBs and 34 saddles", "hops": [{"hop": "the vacancy moves", "saddles_on_the_way": 2, "film's_change": {"furthest_move": "O by 2.53 Å", "move_over_0.5_Å": "10 O, 1 Hf and 3 In", "bonds_broken": "7 In–O and 3 Hf–O", "bonds_made": "8 In–O and 3 Hf–O"}, "saddle": {"its_unstable_mode_moves_most": "O", "moving_O's_metals": "In at 2.11 Å (6 O), In at 2.13 Å (6 O), Hf at 2.25 Å (7 O)", "atoms_within_3.5_Å_of_the_moving_O_xyz": "O 0.00 0.00 0.00; In 0.66 -1.25 1.57; In -0.16 1.77 -1.19; Hf -0.72 -1.50 -1.51; O 1.22 -0.86 -1.96; O -0.72 0.28 2.59; O -0.69 -2.59 0.39; In 2.79 -0.18 -0.21; O -1.30 0.40 -2.48; O -2.19 1.79 -0.21; O 0.79 2.85 0.49; O 2.12 -2.20 0.06; In -2.47 0.95 1.62; O -2.72 -1.38 -0.57; O 2.38 -0.05 2.11; In 0.77 1.92 2.59", "imaginary_wavenumber_cm⁻¹": 81}, "end": {"metals_about_the_emptied_site": "In2Hf"}, "end_over_the_start_eV": {"r²SCAN": 0.27, "HSE06": 0.2, "DD-PBE0": 0.2, "HISS": 0.17, "HSE06, relaxed": 0.22}, "barrier_eV": {"r²SCAN": 0.8, "HSE06": 0.88, "DD-PBE0": 0.87, "HISS": 0.97, "HSE06, relaxed": 0.88}, "barrier's_range_across_methods": {"eV": 0.17, "percent_of_their_mean": 19}, "zero-point_change_eV": -0.02, "rates": {"100 °C": {"prefactor_THz": 3.6, "log10_of_the_rate_per_second": {"r²SCAN": 1.7, "HSE06": 0.7, "DD-PBE0": 0.8, "HISS": -0.5, "HSE06, relaxed": 0.6}, "range_in_decades": 2.2}, "250 °C": {"prefactor_THz": 3.6, "log10_of_the_rate_per_second": {"r²SCAN": 4.8, "HSE06": 4.1, "DD-PBE0": 4.2, "HISS": 3.2, "HSE06, relaxed": 4.1}, "range_in_decades": 1.6}, "400 °C": {"prefactor_THz": 3.6, "log10_of_the_rate_per_second": {"r²SCAN": 6.5, "HSE06": 6.0, "DD-PBE0": 6.0, "HISS": 5.3, "HSE06, relaxed": 5.9}, "range_in_decades": 1.2}}}, {"hop": "the vacancy moves", "saddles_on_the_way": 2, "film's_change": {"furthest_move": "O by 1.63 Å", "move_over_0.5_Å": "13 O and 3 In", "bonds_broken": "9 In–O and 1 Hf–O", "bonds_made": "8 In–O and 2 Hf–O"}, "saddle": {"its_unstable_mode_moves_most": "O", "moving_O's_metals": "In at 2.05 Å (6 O), In at 2.11 Å (5 O), In at 2.42 Å (6 O)", "atoms_within_3.5_Å_of_the_moving_O_xyz": "O 0.00 0.00 0.00; In 1.35 0.85 -1.29; In -0.80 -1.67 1.01; In -0.34 1.77 1.61; O -1.47 0.07 2.15; O -0.16 2.67 -0.44; In 2.18 -0.60 1.73; O -0.96 -1.75 -2.12; O 1.67 1.47 1.93; In -2.21 -0.16 -1.96; O 1.20 -2.47 1.26; O 1.74 -0.76 -2.56; O 3.23 -0.37 -0.21", "imaginary_wavenumber_cm⁻¹": 137}, "end": {"metals_about_the_emptied_site": "In4"}, "end_over_the_start_eV": {"r²SCAN": 0.55, "HSE06": 0.59, "DD-PBE0": 0.59, "HISS": 0.69, "HSE06, relaxed": 0.62}, "barrier_eV": {"r²SCAN": 1.06, "HSE06": 1.09, "DD-PBE0": 1.09, "HISS": 1.19, "HSE06, relaxed": 1.1}, "barrier's_range_across_methods": {"eV": 0.13, "percent_of_their_mean": 12}, "zero-point_change_eV": -0.01, "rates": {"100 °C": {"prefactor_THz": 5.6, "log10_of_the_rate_per_second": {"r²SCAN": -1.6, "HSE06": -2.0, "DD-PBE0": -1.9, "HISS": -3.4, "HSE06, relaxed": -2.1}, "range_in_decades": 1.8}, "250 °C": {"prefactor_THz": 5.7, "log10_of_the_rate_per_second": {"r²SCAN": 2.6, "HSE06": 2.2, "DD-PBE0": 2.3, "HISS": 1.3, "HSE06, relaxed": 2.2}, "range_in_decades": 1.3}, "400 °C": {"prefactor_THz": 5.8, "log10_of_the_rate_per_second": {"r²SCAN": 4.8, "HSE06": 4.6, "DD-PBE0": 4.6, "HISS": 3.8, "HSE06, relaxed": 4.5}, "range_in_decades": 1.0}}}, {"hop": "the vacancy moves", "saddles_on_the_way": 1, "film's_change": {"furthest_move": "O by 1.87 Å", "move_over_0.5_Å": "6 O, 2 In and 1 Hf", "bonds_broken": "5 In–O and 2 Hf–O", "bonds_made": "5 In–O and 2 Hf–O"}, "saddle": {"its_unstable_mode_moves_most": "O", "moving_O's_metals": "Hf at 1.89 Å (6 O), In at 2.02 Å (6 O), In at 2.62 Å (6 O)", "atoms_within_3.5_Å_of_the_moving_O_xyz": "O 0.00 0.00 0.00; Hf 1.03 -0.11 1.58; In -0.14 -0.37 -1.98; O -0.16 -2.21 1.34; In -2.07 -1.52 0.48; O 1.91 1.71 0.74; O -2.64 0.53 0.16; O -1.49 -1.88 -1.48; O -0.17 1.32 2.54; O -1.12 1.54 -2.36; O 1.71 0.37 -2.55; O 2.98 -0.38 0.76; In 0.32 2.94 -1.01; O 1.39 -2.24 -1.69; Hf 2.94 0.96 -1.04; In -2.17 1.66 1.79; O -1.01 3.17 0.53", "imaginary_wavenumber_cm⁻¹": 92}, "end": {"metals_about_the_emptied_site": "In2Hf"}, "end_over_the_start_eV": {"r²SCAN": 0.63, "HSE06": 0.62, "DD-PBE0": 0.62, "HISS": 0.65}, "barrier_eV": {"r²SCAN": 1.12, "HSE06": 1.1, "DD-PBE0": 1.1, "HISS": 1.13, "HSE06, relaxed": 1.13}, "barrier's_range_across_methods": {"eV": 0.04, "percent_of_their_mean": 3}, "zero-point_change_eV": 0.01, "rates": {"100 °C": {"prefactor_THz": 2.8, "log10_of_the_rate_per_second": {"r²SCAN": -2.7, "HSE06": -2.4, "DD-PBE0": -2.4, "HISS": -2.9, "HSE06, relaxed": -2.9}, "range_in_decades": 0.5}, "250 °C": {"prefactor_THz": 3.2, "log10_of_the_rate_per_second": {"r²SCAN": 1.7, "HSE06": 1.9, "DD-PBE0": 1.9, "HISS": 1.6, "HSE06, relaxed": 1.6}, "range_in_decades": 0.4}, "400 °C": {"prefactor_THz": 3.4, "log10_of_the_rate_per_second": {"r²SCAN": 4.1, "HSE06": 4.3, "DD-PBE0": 4.3, "HISS": 4.0, "HSE06, relaxed": 4.0}, "range_in_decades": 0.3}}, "notes": ["At the end, relaxing in HSE06 led to another structure, with a move of 0.7 Å, so that has no value."]}]}], "note_on_the_runs": "A run of rough relaxations has up to four, with the time of all and the steps of the longest.", "run_times": ["rough r²SCAN relaxations of a search, in our DFT code, 7 runs (154 atoms): 467 to 1,930 s each on 4 vCPUs (Intel Xeon).", "rough r²SCAN bands, with their saddles and descents, in our DFT code, 43 runs (154 atoms): 212 to 6,501 s each on 4 vCPUs (AMD EPYC, Intel Xeon).", "r²SCAN saddle search and single point, in our DFT code, 3 runs (154 atoms): 322 to 410 s each on 8 vCPUs (AMD EPYC, Intel Xeon).", "single points in HSE06, DD-PBE0, HISS, with the search for lower states, in our DFT code, 6 runs (154 atoms): 41 to 65 s each on one H100.", "HSE06 saddle search and single point, in our DFT code, 3 runs (154 atoms): 28 to 64 s each on one H100.", "r²SCAN relaxation and single point, in our DFT code, 3 runs (154 atoms): 222 to 666 s each on 8 vCPUs (AMD EPYC, Intel Xeon).", "HSE06 relaxation and single point, in our DFT code, 3 runs (154 atoms): 26 to 32 s each on one H100.", "the whole cell's rough r²SCAN force constants, by finite differences, in our DFT code, 4 runs (154 atoms): 159 to 201 s each on one H100."]}